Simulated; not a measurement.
{"formula": "La4Ga3", "space_group": "R-3", "property": "plasma frequency and Fermi velocity", "method": {"name": "r²SCAN", "program": "The DFT code and BoltzTraP2 26.3.1", "known_error": "In our tests on 28 metals, its plasma frequencies missed the measured ones by 13% in the median and were mostly too high, most of all in the magnets Fe and FeSn, at 1.7 and 2.6 times the measured."}, "notes": ["BoltzTraP2 interpolated the bands from 1853 irreducible k-points. The sums over the Fermi surface are at 300 K, without spin–orbit coupling. The plasma frequency is Drude's, unscreened. All electrons are taken to have one mean free path λ, which isn't calculated. Correlations that make electrons heavier are left out."], "structure": {"cell": {"a": 14.131, "c": 6.791}, "sites": [["La", "3a", 0, 0, 0], ["La", "3b", 0, 0, 0.5], ["La", "18f", 0.0635, 0.2688, 0.1791], ["Ga", "18f", 0.0514, 0.2184, 0.7184]], "relaxed_in": "r²SCAN", "starting_structure": "a guess, made by putting other elements into a known structure and scaling its cell"}, "values": {"plasma_frequency_eV": 1.93, "rms_fermi_velocity_1e5_m_per_s": 2.01, "resistivity_times_mean_free_path_1e-16_ohm_m2": 28.9, "lowest_plasma_frequency_eV": 1.9, "highest_plasma_frequency_eV": 2.0, "resistivity_times_mean_free_path_along_best_axis_1e-16_ohm_m2": 26.9, "resistivity_times_mean_free_path_along_worst_axis_1e-16_ohm_m2": 30.0}, "ground_state": {"method": "r²SCAN", "program": "dft", "energy_above_hull_meV_per_atom": 84, "magnetic_order": "none"}, "notes_on_the_results": {"notes": ["The plasma frequency is 1.90 eV in the ab plane and 2.00 along c, with a root mean square of 1.93. On their own k-mesh, these sums have 0.99 states per eV and atom at the Fermi level.", "The resistivity times λ is 30.0 × 10⁻¹⁶ Ω m² in the ab plane and 26.9 along c, with a harmonic mean of 28.9."]}, "run_times": {"this_property": ["r²SCAN single point with band energies, 9 runs (14 atoms, 135 k-points): from 11 s (bands at 44 k-points) to 3.7 min (bands at 1,853 k-points) on 16 vCPUs, summing to 8.7 min.", "BoltzTraP2, band interpolation and Boltzmann transport, 5 runs (14 atoms, 8 bands): from 2 s (44 irreducible k-points) to 16 s (1,853 irreducible k-points) on 4 vCPUs (AMD EPYC), summing to 30 s.", "Together these used 2.3 vCPU-hours."]}}